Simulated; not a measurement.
{"material": "Fm-3m MgSe(100) on Amm2 BaTiO₃(100)", "family": "junctions of semiconductors and insulators", "design": {"substrate": "BaTiO3 Amm2", "film": "MgSe", "fit": 1}, "method": "One abrupt interface between two stoichiometric slabs in vacuum, at 0 K, with the film strained to the substrate. Indices are on the axes of each space group's standard setting. Each crystal was relaxed beforehand in r²SCAN+rVV10 in VASP. The learned potential PET-MAD ranked its faces and endings, and with D3 chose the arrangement, and but for magnetic metals and some other magnets set the film's thinning and inner displacements and each slab's far face, which DFT holds as they are. r²SCAN+rVV10 in our DFT code (PAW, 480 eV, dipole correction) relaxed up to 6 Å on each side of the interface, and the same atoms of each slab alone, for up to three pairs of endings. The values are those of the pair with the highest work of separation less the cost of its two cuts, which is the potential's less what the bare slabs gain in DFT. Band edges are those of the unstrained bulk crystals in HSE06, plus any spin–orbit shift from r²SCAN in VASP, lined up by the atoms' potentials in each slab's middle, and followed to the interface along any field there.", "check_against_measurements": {"summary": "The valence offsets were compared with published measurements on 103 pairs, whatever face was measured, and the conduction offsets on 40, many of them derived from measured gaps. They were 0.91 and 0.93 eV off (root mean square). Half of the valence offsets were within 0.38 eV, but 19 missed by over 1 eV, and the worst by 3.9 eV. Sorted afterwards, those with a face that is said to be made neutral by a partly filled plane, or with a warning of a field, did no better than predicting no change, and those with a gap of over 6 eV were about 1.2 eV off. The work and the dipole are unchecked. About a fifth of the library was added after this comparison: most of its magnets, ordered alloys and semimetals, every crystal of over 24 atoms, and those with Pr, Nd or a noble gas.", "properties": {"valence offset": {"bar": "missed, with a mean error in a change of 0.92 eV, against a bar of 0.35 and 1.76 for predicting no change", "least_change_taken_as_resolved": "0.95 eV"}, "conduction offset": {"bar": "missed, with a mean error in a change of 0.70 eV, against a bar of 0.35 and 1.42 for predicting no change", "least_change_taken_as_resolved": "0.95 eV"}}}, "known_limit": "Our DFT code often warns that a k-mesh, which is shifted off Γ, lacks the crystal's symmetry. For 107 bulk crystals with that warning, the HSE06 gaps were within 0.1 eV of VASP's. Its effect on the slabs is untested.", "warnings": ["Nothing tests how far the two crystals would react in time, or whether this interface could be grown. Other faces, endings or oxygen contents can give very different values."], "substrate": {"formula": "BaTiO3", "space_group": "Amm2", "lattice_lengths_A": [3.972, 5.668, 5.683], "face": "(100)", "cells_in_the_ending": 1, "outer_planes_before_relaxing": "TiO₂, BaO at 2.0 Å", "on_the_relaxed_bare_face": "each element's outermost atom lies at a depth of 0.0 Å for O, 0.1 Å for Ti and 1.9 Å for Ba", "hse06_gap_eV": 3.52, "r2scan_rvv10_gap_without_spin_orbit_coupling_eV": 2.44, "spin_orbit_coupling_included": true, "bare_ionisation_energy_eV": 7.5, "bare_electron_affinity_eV": 3.99}, "film": {"formula": "MgSe", "space_group": "Fm-3m", "lattice_lengths_A": [5.451, 5.451, 5.451], "face": "(100)", "cells_in_the_ending": 1, "outer_planes_before_relaxing": "MgSe, MgSe at 2.7 Å", "on_the_relaxed_bare_face": "each element's outermost atom lies at a depth of 0.0 Å for Se and 0.2 Å for Mg", "note": "The lattice lengths are the unstrained crystal's, and the bare levels the strained film's.", "hse06_gap_eV": 2.54, "r2scan_rvv10_gap_without_spin_orbit_coupling_eV": 2.47, "spin_orbit_coupling_included": true, "bare_ionisation_energy_eV": 5.47, "bare_electron_affinity_eV": 2.94}, "fit": "1 cell of MgSe(100) on 1 of BaTiO₃(100), with [01-1] along [011], in 16.1 Å² and 39 atoms; the film is strained by +4.3% and +4.0% in the plane and −2.1% along its normal", "values": {"valence_offset_eV": 1.65, "conduction_offset_eV": 0.67, "work_of_separation_J_per_m2": 1.02, "shortest_distance_across_A": 2.66, "interface_dipole_eV": -0.38, "alignment": "staggered (type II), with the lower conduction edge in BaTiO₃ and the higher valence edge in MgSe"}, "standard_errors": {}, "definitions": {"valence_offset_eV": "The film's valence edge less the substrate's.", "conduction_offset_eV": "The film's conduction edge less the substrate's.", "work_of_separation_J_per_m2": "The energy to part the interface into two relaxed slabs, with the film still strained.", "shortest_distance_across_A": "The shortest distance between an atom of the substrate and one of the film.", "interface_dipole_eV": "How far joining raises the film's levels against the substrate's, from where a common vacuum level puts them."}, "search": ["the learned potential PET-MAD, with D3's dispersion, relaxed 32 placings of 2 pairs of endings, and has a work of separation of 1.03 J/m² for this one", "BaTiO₃ ends, before relaxing and in one cell of its face, in TiO₂, BaO at 2.0 Å", "MgSe ends, before relaxing and in one cell of its face, in MgSe, MgSe at 2.7 Å"], "other_endings": ["in the same DFT with BaTiO₃ ending in BaO, TiO₂ at 2.0 Å, which ranks 0.29 J/m² behind: valence offset +1.63 eV, conduction offset +0.66 eV, dipole +3.20 eV and work of separation 0.73 J/m², with a bare ionisation energy of 3.91 eV for BaTiO₃ and Mg–O nearest across (its joined cell's furthest atom, of Mg, moved 0.20 Å)"], "bonding": "shortest distance across 2.66 Å (Se–Ti, the film's atom first); contacts within 1.17 times their covalent radii and 0.7 Å of both atoms' shortest: Se–Ti 6.2 per nm² at 2.66 Å", "structure": {"cell_A": [[4.013, 0.0, 0.0], [0.011, 4.013, 0.0], [0.0, 0.0, 50.4]], "symbols": "Ba O Ti O O Ba O Ti O O Ba O Ti O O Ba O Ti O O Ba O Ti O O Mg Se Mg Se Mg Se Mg Se Mg Se Mg Se Mg Se", "substrate_atoms": 25, "positions_from_the_learned_potential_A": [[0.02, 4.01, 7.05], [2.07, 2.06, 7.0], [1.98, 1.97, 8.9], [2.05, 0.07, 8.91], [0.07, 2.05, 8.91], [0.01, 0.0, 10.95], [2.07, 2.06, 10.94], [1.97, 1.97, 12.91], [2.06, 0.08, 12.91], [0.09, 2.06, 12.91], [0.01, 0.01, 14.89], [2.07, 2.06, 14.89], [1.97, 1.97, 16.88], [2.06, 0.08, 16.88], [0.09, 2.06, 16.88], [0.01, 0.01, 18.87], [2.07, 2.06, 18.87], [1.96, 1.95, 20.84], [2.06, 0.1, 20.85], [0.1, 2.06, 20.85], [4.02, 4.01, 22.87], [2.08, 2.08, 22.83], [1.94, 1.94, 24.76], [2.06, 0.13, 24.82], [0.13, 2.05, 24.83], [0.21, 0.26, 43.2], [2.21, 2.26, 43.4], [2.22, 2.27, 40.71], [0.2, 0.25, 40.62], [0.2, 0.25, 37.99], [2.21, 2.26, 37.99], [2.21, 2.26, 35.32], [0.2, 0.25, 35.32], [0.2, 0.25, 32.65], [2.21, 2.26, 32.65], [2.19, 2.23, 30.02], [0.2, 0.25, 29.96], [0.21, 0.28, 27.22], [2.24, 2.29, 27.39]], "relaxed_positions_A": [[0.02, 4.01, 7.05], [2.07, 2.06, 7.0], [1.98, 1.97, 8.9], [2.05, 0.07, 8.91], [0.07, 2.05, 8.91], [0.01, 0.0, 10.95], [2.07, 2.06, 10.94], [1.97, 1.97, 12.91], [2.06, 0.08, 12.91], [0.09, 2.06, 12.91], [0.01, 0.01, 14.89], [2.07, 2.06, 14.89], [1.97, 1.97, 16.88], [2.06, 0.08, 16.88], [0.09, 2.06, 16.88], [0.01, 0.01, 18.87], [2.07, 2.06, 18.87], [1.96, 1.95, 20.84], [2.06, 0.09, 20.85], [0.1, 2.06, 20.85], [4.03, 4.02, 22.88], [2.08, 2.08, 22.83], [1.95, 1.95, 24.76], [2.06, 0.13, 24.82], [0.13, 2.05, 24.83], [0.19, 0.24, 43.21], [2.2, 2.24, 43.41], [2.21, 2.25, 40.72], [0.19, 0.23, 40.63], [0.19, 0.24, 38.0], [2.2, 2.24, 38.0], [2.2, 2.24, 35.33], [0.19, 0.24, 35.33], [0.19, 0.24, 32.66], [2.2, 2.24, 32.66], [2.18, 2.22, 30.02], [0.19, 0.23, 29.96], [0.2, 0.27, 27.18], [2.23, 2.27, 27.38]], "largest_force_eV_per_A": 0.02}, "run_times": ["structure search with the learned potential PET-MAD and D3 (39 atoms): 119 s on 16 vCPUs (AMD EPYC).", "r²SCAN+rVV10 potentials and edges of a bulk crystal in our DFT code, 2 runs (2 to 5 atoms): 5 to 17 s each on 16 vCPUs (AMD EPYC, Intel Xeon).", "HSE06 band edges of a bulk crystal in our DFT code, 2 runs (2 to 5 atoms): 6 to 19 s each on 16 vCPUs (AMD EPYC, Intel Xeon).", "r²SCAN+rVV10 relaxation of a slab in our DFT code, 5 runs (14 to 39 atoms): 19 to 183 s each on 16 vCPUs (AMD EPYC, Intel Xeon).", "r²SCAN+rVV10 single point of a slab in our DFT code, 5 runs (14 to 39 atoms): 12 to 89 s each on 16 vCPUs (AMD EPYC, Intel Xeon)."]}